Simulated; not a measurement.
{"property": "the segregation of a surface solute to a step, and its effect on the step's energy", "crystal": "fcc Pd", "terrace": "(111)", "step": "the B step (close-packed, with a triangular microfacet)", "guest": "In", "series": ["Solutes at the B step (close-packed, with a triangular microfacet) on Pd(111), by the guest", "In as a solute at steps, by the surface and its step"], "method": "Plane-wave PAW DFT in VASP 6.6.1, in r²SCAN+rVV10, PBEsol and RPBE, with the datasets Pd and In_d (made for PBE), a cutoff of 400 eV and 0.3 eV of first-order Methfessel–Paxton smearing, from which the energies are extrapolated to none. In rVV10, b is 11.95. PBEsol relaxed the atoms, keeping their symmetry, until no force passed 0.019 eV/Å, with rough real-space projectors and 8 k-points in the whole zone. Each method's energy is a single point on that structure, stretched to the method's own bulk lattice, on 18 k-points in PBEsol and as dense a mesh in the others. The runs have no spin. There is no spin–orbit, zero-point or thermal term. No reconstruction was tried, though some real faces and edges have one. The slab is a (332) vicinal face of 81 atoms, about 5 layers thick with its lowest 39 atoms held, whose terraces are 12.7 Å wide. It has one guest in each 8.2 Å along the steps. All sites share that cell and k-mesh, and the single points have a dipole correction. RPBE's lattice gives it another mesh, of 16 points, so part of its difference from PBEsol may come from that.", "definitions": "The guest took the place of one Pd atom in the top layer: in the terrace's middle, in the step's edge, or in its foot, which is the lower terrace's first bare row. It was also added against the step, where the next row would begin, and in each sort of hollow in the terrace's middle. Those slabs have one more Pd atom, which is counted at the bulk metal's energy, as if it came from a kink. Deeper sites, kinks and pairs of guests weren't tried, and any of them may lie lower. The binding is the lowest energy in the terrace's middle less the lowest at the step, so a positive one means that the guest gathers at steps. The ratio of occupancies is the Boltzmann factor of that alone, for dilute guests in equilibrium. The change in the step's energy is for moving one guest from the terraces to each 8.2 Å of step. Distances are PBEsol's, with the edge and the terrace's plane taken at the unrelaxed sites, and neighbours' coordinates are along the step, across it towards the lower terrace, and up from the terrace. A change in the work function is from the clean slab's, is converged only to about 0.04 eV, and is left out where a run's density hadn't settled enough for that.", "known_errors": "This method missed our check against 30 observations of whether a guest gathers at steps, which asked it to beat always guessing steps. The sign of r²SCAN+rVV10's binding was right in 27 of the 29 that it was run on, and PBEsol's and RPBE's in 28 of 30, exactly as many as by that guess. Every wrong sign was that of a binding within about 0.06 eV of zero, and r²SCAN+rVV10's for Fe in Pt compared unlike magnetic states. The test is weak: only two of the observed guests stay on terraces, several were seen as rows and not as single atoms, and it doesn't test the binding's size. Those counts are for our usual k-mesh. On a denser one, r²SCAN+rVV10's binding of S on Cu(100) goes from just under zero to 0.02 eV, which makes that sign wrong too. The cell's size is the largest numerical error that we found. In PBEsol tests of guests on Cu, Mo and Ru, terraces about 1.5 times as wide moved the binding by 0.01 to 0.12 eV, which is 5 to 40% of those over 0.1 eV. From five to seven layers, that of Cu in Mo ranged from 0.30 to 0.35 eV. From five to eight, that of In in Cu fell from 0.13 to 0.09 eV, though on a denser k-mesh only from 0.11 to 0.10. Denser meshes moved four guests' bindings by at most 0.02 eV (17%), but that of S on a thinner slab of Cu(100) from 0.03 to 0.06 eV. For 40 guests on Cu and Ag that we chose for their sensitivity to the mesh, one 1.4 times as dense each way as our usual one moved the bindings by a median of 0.03 eV and by at most 0.05 eV, and those over 0.1 eV by 4 to 30%. On Al, a mesh 1.7 times as dense each way as our usual one moved them by up to 0.05 eV, which took that of Ag from 0.25 to 0.20 eV (20%). Relaxing in each method moved those of In and O on Cu, which have no spin, by under 0.01 eV (5%). In r²SCAN+rVV10 it lowered that of Mo in Cu, whose moment differs between methods, by 0.03 eV (19%). Randomly moved starts found no lower site in four cases.", "binding_to_the_step_eV": {"r²SCAN+rVV10": 0.06, "PBEsol": 0.09, "RPBE": 0.05}, "agreement": "Its sign is too close to tell in at least one method, which is within 0.05 eV of zero.", "energies_relative_to_that_in_the_terrace_eV": {"in the edge": {"r²SCAN+rVV10": -0.06, "PBEsol": -0.09, "RPBE": -0.05}, "in the foot": {"r²SCAN+rVV10": 0.13, "PBEsol": 0.16, "RPBE": 0.05}, "added against the step": {"r²SCAN+rVV10": 0.34, "PBEsol": 0.3, "RPBE": 0.3}, "added on the terrace": {"r²SCAN+rVV10": 1.08, "PBEsol": 1.06, "RPBE": 0.84}}, "lowest_at_the_step": {"r²SCAN+rVV10": "in the edge", "PBEsol": "in the edge", "RPBE": "in the edge"}, "check_of_the_k_mesh": "On the relaxations' mesh, which is about 1.5 times as coarse each way, PBEsol's binding changes by -15 meV (16%), and its energies relative to the terrace by up to 20 meV. The values' own mesh usually errs by much less.", "log10_of_the_ratio_of_the_best_step_site's_occupancy_to_the_best_terrace_site's": {"25 °C": {"r²SCAN+rVV10": 1.0, "PBEsol": 1.6, "RPBE": 0.8}, "200 °C": {"r²SCAN+rVV10": 0.7, "PBEsol": 1.0, "RPBE": 0.5}, "400 °C": {"r²SCAN+rVV10": 0.5, "PBEsol": 0.7, "RPBE": 0.3}}, "change_in_the_step's_energy_at_this_coverage_meV_per_ang": {"r²SCAN+rVV10": -7, "PBEsol": -11, "RPBE": -5}, "sites": [{"site": 1, "place": "in the terrace", "nearest_atoms": "6 Pd of the terrace at 2.73 to 2.75 Å and 3 Pd beneath the surface at 2.86 to 2.87 Å", "above_the_terrace's_plane_ang": 0.17, "energy_relative_to_that_in_the_terrace_eV": {"r²SCAN+rVV10": 0.0, "PBEsol": 0.0, "RPBE": 0.0}, "neighbours_from_the_guest_ang": ["Pd 1.38 -2.35 -0.13", "Pd -1.38 -2.35 -0.13", "Pd 1.38 2.36 -0.18", "Pd -1.38 2.36 -0.18", "Pd 2.75 0.00 -0.17", "Pd -2.75 0.00 -0.17", "Pd 0.00 -1.58 -2.38", "Pd 1.37 0.77 -2.41", "Pd -1.37 0.77 -2.41"]}, {"site": 2, "place": "in the edge", "nearest_atoms": "2 Pd of the edge at 2.73 Å, 1 Pd beneath the surface at 2.74 Å, 2 Pd of the foot at 2.75 Å and 2 Pd of the terrace at 2.77 Å", "beyond_the_edge_ang": -0.04, "above_the_edge_ang": 0.02, "energy_relative_to_that_in_the_terrace_eV": {"r²SCAN+rVV10": -0.06, "PBEsol": -0.09, "RPBE": -0.05}, "neighbours_from_the_guest_ang": ["Pd 2.73 -0.06 -0.08", "Pd -2.73 -0.06 -0.08", "Pd 0.00 -1.52 -2.28", "Pd -1.37 0.91 -2.20", "Pd 1.37 0.91 -2.20", "Pd -1.37 -2.40 -0.05", "Pd 1.37 -2.40 -0.05"]}, {"site": 3, "place": "in the foot", "nearest_atoms": "2 Pd of the edge at 2.70 Å, 2 Pd of the terrace at 2.73 Å, 2 Pd of the foot at 2.75 Å and 5 Pd beneath the surface at 2.82 to 2.90 Å", "beyond_the_edge_ang": 0.9, "above_the_edge_ang": -2.08, "energy_relative_to_that_in_the_terrace_eV": {"r²SCAN+rVV10": 0.13, "PBEsol": 0.16, "RPBE": 0.05}, "neighbours_from_the_guest_ang": ["Pd 1.38 -1.06 2.07", "Pd -1.38 -1.06 2.07", "Pd 1.38 2.35 -0.14", "Pd -1.38 2.35 -0.14", "Pd 2.74 -0.02 -0.08", "Pd -2.74 -0.02 -0.08", "Pd 1.37 0.71 -2.36", "Pd -1.37 0.71 -2.36", "Pd 1.38 -2.47 -0.18", "Pd -1.38 -2.47 -0.18", "Pd 0.00 -1.65 -2.38"]}, {"site": 4, "place": "added against the step", "nearest_atoms": "1 Pd of the foot at 2.67 Å, 2 Pd of the terrace at 2.70 Å and 2 Pd of the edge at 2.73 Å", "beyond_the_edge_ang": 2.28, "above_the_edge_ang": -0.05, "energy_relative_to_that_in_the_terrace_eV": {"r²SCAN+rVV10": 0.34, "PBEsol": 0.3, "RPBE": 0.3}, "neighbours_from_the_guest_ang": ["Pd 0.00 -1.46 -2.23", "Pd -1.38 0.96 -2.11", "Pd 1.38 0.96 -2.11", "Pd -1.37 -2.36 0.00", "Pd 1.37 -2.36 0.00"]}, {"site": 5, "place": "added on the terrace, in an hcp hollow", "nearest_atoms": "3 Pd of the terrace at 2.65 to 2.66 Å", "above_the_terrace's_plane_ang": 2.12, "energy_relative_to_that_in_the_terrace_eV": {"r²SCAN+rVV10": 1.08, "PBEsol": 1.06, "RPBE": 0.84}, "neighbours_from_the_guest_ang": ["Pd -1.40 -0.77 -2.11", "Pd 1.40 -0.77 -2.11", "Pd 0.00 1.61 -2.12"]}, {"site": 6, "place": "added on the terrace, in an fcc hollow", "nearest_atoms": "3 Pd of the terrace at 2.66 Å", "above_the_terrace's_plane_ang": 2.14, "energy_above_this_place's_lowest_in_the_relaxations_eV": {"PBEsol": 0.03}}], "clean_slab_in_PBEsol": {"work_function_eV": 5.2, "atom_of_the_terrace": {"neighbours_within_3.3_ang": 9, "filled_d_states'_centre_relative_to_the_Fermi_level_eV": -2.15}, "atom_of_the_foot": {"neighbours_within_3.3_ang": 11, "filled_d_states'_centre_relative_to_the_Fermi_level_eV": -2.36}, "atom_of_the_edge": {"neighbours_within_3.3_ang": 7, "filled_d_states'_centre_relative_to_the_Fermi_level_eV": -1.95}}, "bulk_lattices_ang": {"r²SCAN+rVV10": {"a": 3.898}, "PBEsol": {"a": 3.874}, "RPBE": {"a": 3.978}}, "doubts": ["This metal is nearly magnetic, and spin wasn't tried, so r²SCAN+rVV10's values may not be of its lowest state."], "run_times": ["r²SCAN+rVV10 fit of a bulk lattice, in VASP (1 atoms): 90 s on 16 vCPUs (AMD EPYC).", "PBEsol fit of a bulk lattice, in VASP (1 atoms): 31 s on 16 vCPUs (Intel Xeon).", "RPBE fit of a bulk lattice, in VASP (1 atoms): 49 s on 16 vCPUs (AMD EPYC).", "PBEsol relaxation of a slab, in VASP (27 atoms): 373 s on 16 vCPUs (Intel Xeon).", "PBEsol relaxation of a slab, in VASP, 6 runs (81 to 82 atoms): 1,074 to 1,592 s each on 32 vCPUs (AMD EPYC).", "PBEsol single point of a slab, in VASP, 7 runs (81 to 82 atoms): 879 to 1,659 s each on 32 vCPUs (AMD EPYC, Intel Xeon).", "r²SCAN+rVV10 single point of a slab, in VASP, 5 runs (81 to 82 atoms): 822 to 2,318 s each on 32 vCPUs (AMD EPYC).", "RPBE single point of a slab, in VASP, 5 runs (81 to 82 atoms): 858 to 1,615 s each on 32 vCPUs (AMD EPYC, Intel Xeon)."]}